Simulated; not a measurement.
{"series": "Adsorption of the hydrides of Si, P, S and Cl on amorphous Al₂O₃ with 7.2 OH per nm²", "what_changes": "the element", "about": "These values are gathered from the members' own records, and the series may have further members that aren't given here. A pair of members is compared in the methods that have both. The methods disagree on it if two put it in opposite orders, each by more than any stated margin, and it's otherwise too close to tell if one is within that margin. Signs are counted likewise. A percentage is null where the mean size is within the margin. Agreement between methods doesn't show that they're right.", "quantities": [{"quantity": "adsorption energy, in eV", "methods_and_checks": ["Plane-wave PAW DFT, with one adsorbate in a periodic slab's cell. A learned potential proposed the poses, r²SCAN+rVV10 relaxed the best, and the other functionals took its lowest structure, which they relaxed again on metals and left as it was elsewhere, so another form may be lower in them. Each value is for the lowest structure found in which the adsorbate stays whole, counted from the clean slab and the free adsorbate, and is negative for binding. A member that reacted in every start, or in effect in its lowest structure, is missing. Reactions weren't searched for and no barrier was calculated, so a member with no remark on a lower product may be only metastable too. Members can also differ in their cell, as each one's coverage shows, and unlike surfaces in their slab's thickness and in how fully they're ended."], "members": [{"member": "SiH4", "note": "0.9 per nm²; no bond to the surface, with 1 O–H bond of the slab opened; counted from a metastable form of the clean slab; its class is unchecked against measurements", "r²SCAN+rVV10": -0.46, "rev-vdW-DF2": -0.36, "RPBE-D3": -0.39, "HSE06-D3": -0.53, "ωB97M-V": -0.51}, {"member": "PH3", "note": "0.9 per nm²; P bonded to the surface's Al at 2.64 Å; counted from a metastable form of the clean slab; its class is unchecked against measurements", "r²SCAN+rVV10": -0.5, "rev-vdW-DF2": -0.46, "RPBE-D3": -0.47, "HSE06-D3": -0.57, "ωB97M-V": -0.49}, {"member": "H2S", "note": "0.9 per nm²; hydrogen-bonded; counted from a metastable form of the clean slab; its class is unchecked against measurements", "r²SCAN+rVV10": -0.62, "rev-vdW-DF2": -0.59, "RPBE-D3": -0.6, "HSE06-D3": -0.65, "ωB97M-V": -0.53}, {"member": "HCl", "note": "0.9 per nm²; hydrogen-bonded; counted from a metastable form of the clean slab; the search also met a lower product of a reaction, at -1.43 eV in r²SCAN+rVV10; its class is unchecked against measurements", "r²SCAN+rVV10": -0.53, "rev-vdW-DF2": -0.48, "RPBE-D3": -0.5, "HSE06-D3": -0.53, "ωB97M-V": -0.47}], "agreement": {"margin": 0.05, "all methods": {"on_each_member's_sign": {"agree": 4, "disagree": 0}, "on_each_pair's_order": {"agree": 1, "disagree": 0, "too_close_to_tell": 5}}, "rev-vdW-DF2 against r²SCAN+rVV10": {"on_each_member's_sign": {"agree": 4, "disagree": 0}, "on_each_pair's_order": {"agree": 4, "disagree": 0, "too_close_to_tell": 2}, "mean_difference": 0.055, "mean_absolute_difference_as_percent_of_the_mean_size": 10.4, "mean_absolute_difference_in_changes_between_members_as_percent_of_their_mean_size": 43.1}, "RPBE-D3 against r²SCAN+rVV10": {"on_each_member's_sign": {"agree": 4, "disagree": 0}, "on_each_pair's_order": {"agree": 4, "disagree": 0, "too_close_to_tell": 2}, "mean_difference": 0.0375, "mean_absolute_difference_as_percent_of_the_mean_size": 7.1, "mean_absolute_difference_in_changes_between_members_as_percent_of_their_mean_size": 29.4}, "HSE06-D3 against r²SCAN+rVV10": {"on_each_member's_sign": {"agree": 4, "disagree": 0}, "on_each_pair's_order": {"agree": 3, "disagree": 0, "too_close_to_tell": 3}, "mean_difference": -0.0425, "mean_absolute_difference_as_percent_of_the_mean_size": 8.1, "mean_absolute_difference_in_changes_between_members_as_percent_of_their_mean_size": 49.0}, "ωB97M-V against r²SCAN+rVV10": {"on_each_member's_sign": {"agree": 4, "disagree": 0}, "on_each_pair's_order": {"agree": 1, "disagree": 0, "too_close_to_tell": 5}, "mean_difference": 0.0275, "mean_absolute_difference_as_percent_of_the_mean_size": 10.0, "mean_absolute_difference_in_changes_between_members_as_percent_of_their_mean_size": 92.2}}}]}